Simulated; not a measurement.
{"formula": "CsLu(SeO4)2", "space_group": "P-3", "property": "elastic stiffness", "method": {"name": "r²SCAN, from the stresses under strains of about 1% with the atoms relaxed, at 0 K", "program": "dft", "known_error": "In our tests of r²SCAN on semiconductors and insulators without moments, the bulk modulus was typically 6% from the measured one (167 crystals), and the shear modulus 4%, mostly too high (57)."}, "notes": ["The constants are the independent ones, in Voigt's notation, with x along a and y in the plane of a and b.", "The first three moduli are a polycrystal's, as Hill's means of Reuss's and Voigt's bounds, and they give the sound speeds and the Debye temperature. The hydrostatic bulk modulus is a single crystal's, in the limit of zero pressure. The minimum conductivity is Cahill's estimate of what vibrations alone would carry in the same solid fully disordered, at high temperature, and isn't the crystal's.", "An elastically stable crystal can still have unstable vibrations.", "The remaining notes are on the crystal's structure and ground state.", "The gap in r²SCAN is typically 20 to 30% too narrow, by our tests."], "values": {"bulk_modulus_GPa": 16.2, "shear_modulus_GPa": 14.0, "young_modulus_GPa": 32.5, "poisson_ratio": 0.16, "elastically_stable": true, "elastic_constants_GPa": {"C11": 39.2, "C12": 1.1, "C13": 11.0, "C33": 22.3, "C44": 15.1, "C14": 0.9, "C15": -1.1}, "density_g_per_cm3": 4.4, "hydrostatic_bulk_modulus_GPa": 16.0, "bulk_modulus_bounds_GPa": [16.0, 16.3], "shear_modulus_bounds_GPa": [12.9, 15.0], "universal_anisotropy_index": 0.85, "bulk_over_shear_modulus": 1.16, "young_moduli_along_x_y_z_GPa": [33.1, 33.1, 16.3], "linear_compressibilities_along_x_y_z_per_TPa": [17.2, 17.2, 27.9], "longitudinal_sound_speed_km_per_s": 2.81, "transverse_sound_speed_km_per_s": 1.78, "mean_sound_speed_km_per_s": 1.96, "debye_temperature_K": 220, "minimum_lattice_thermal_conductivity_W_per_m_K": 0.5}, "structure": {"cell": {"a": 5.377, "c": 8.954}, "sites": [["Cs", "1a", 0, 0, 0], ["Lu", "1b", 0, 0, 0.5], ["Se", "2d", "1/3", "2/3", 0.2883], ["O", "2d", "1/3", "2/3", 0.1078], ["O", "6g", 0.0752, 0.3561, 0.352]], "relaxed_in": "r²SCAN", "starting_structure": "a guess, made by putting other elements into another crystal's structure, and relaxing or resizing it with learned potentials"}, "ground_state": {"method": "r²SCAN", "program": "dft", "energy_above_hull_meV_per_atom": 0, "magnetic_order": "none"}, "run_times": {"this_property": ["r²SCAN relaxation in a fixed cell for the elastic constants, 5 runs (12 atoms, 150 k-points): from 8 s (1 step) to 96 s (5 steps) on 16 vCPUs (Intel Xeon), summing to 3.1 min."]}}